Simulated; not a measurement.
{"formula": "CsTcF5", "space_group": "Pmc2_1", "property": "magnetic ordering temperature, exchange couplings and magnons", "method": {"name": "r²SCAN fit to collinear orders' energies, with a classical Monte Carlo", "program": "The DFT code and UppASD 6.0.2", "known_error": "On insulators in our tests, it came within a quarter of the measured ordering temperature for 8 of 17, and was mostly too high."}, "notes": ["These values belong to the calculated collinear order, which may well not be the real one, and another order would have others.", "The couplings are from the energies of collinear orders, with the relaxed crystal held. 13 runs were made, in cells of up to 56 atoms. The k-meshes have 8 to 16 points.", "The Curie–Weiss temperature is much rougher than an ordering temperature, and can have the wrong sign where couplings compete.", "A coupling's neighbours are the number of such pairs that an atom of its first site has, on average.", "With the same couplings, quantum spins S would have mean-field and Curie–Weiss temperatures (S + 1)/S times as large as these classical ones.", "An element's sites are numbered as they come in the structure.", "The remaining notes are on the crystal's structure and ground state.", "r²SCAN can choose the wrong magnetic order, or give one to a crystal that really has none."], "caution": "Some of these results are doubtful; see the notes after them.", "values": {"neel_temperature_K": null, "mean_field_temperature_K": 74, "curie_weiss_temperature_K": -77, "model_keeps_the_order": true, "magnon_bandwidth_meV": 13, "fastest_magnon_speed_km_per_s": 5.4, "mean_spins_with_what_they_induce_μB": {"Tc1": 3.0, "Tc2": 3.0}, "chief_couplings": [{"pair": "Tc1–Tc2", "distance_Å": 3.9, "neighbours": 2, "spins": "opposed", "J_meV": -9.8}, {"pair": "Tc1–Tc1", "distance_Å": 5.69, "neighbours": 2, "spins": "parallel", "J_meV": -0.2}, {"pair": "Tc2–Tc2", "distance_Å": 5.69, "neighbours": 2, "spins": "parallel", "J_meV": -0.21}, {"pair": "Tc2–Tc2", "distance_Å": 6.02, "neighbours": 2, "spins": "opposed", "J_meV": -0.07}]}, "structure": {"cell": {"a": 5.689, "b": 8.308, "c": 11.002}, "sites": [["Cs", "2a", 0, 0.1076, 0], ["Cs", "2b", 0.5, 0.3367, 0.334], ["Tc", "2a", 0, 0.432, 0.615], ["Tc", "2b", 0.5, 0.1473, 0.7285], ["F", "2a", 0, 0.2531, 0.5052], ["F", "2a", 0, 0.394, 0.2307], ["F", "2b", 0.5, 0.1271, 0.5549], ["F", "2b", 0.5, 0.1802, 0.9006], ["F", "4c", 0.2382, 0.4627, 0.0263], ["F", "4c", 0.2506, 0.3225, 0.7188], ["F", "4c", 0.2616, 0.0108, 0.2429]], "relaxed_in": "r²SCAN", "starting_structure": "a guess, made by putting other elements into another crystal's structure, and relaxing or resizing it with learned potentials"}, "ground_state": {"method": "r²SCAN", "program": "dft", "energy_above_hull_meV_per_atom": 0, "magnetic_order": "antiferromagnetic"}, "notes_on_the_results": {"notes": ["They are fitted to E = −Σ J e·e over pairs of unit vectors, so a positive J favours parallel spins. There are 7 couplings, out to 6.7 Å, which take in those of longer bonds. Of the couplings, 3 are too small to tell from none, and taken as none. The fit misses the energies by 0.01 meV per spin, where those energies span 20 meV per spin.", "All of one atom's couplings add up to: Tc1 +19.1, Tc2 +19.3 meV. In such a sum each counts as positive where it favours this order. In the model, parallel spins lie 20 meV per spin above this order, with the structure held.", "In the model this order is stable against every small turn, so no spiral, canting or other order lies lower.", "In a classical Monte Carlo (UppASD) it orders at 5.5 K, against 74 K in mean field. Its couplings of over a twentieth of the strongest join the spins only into chains. The Monte Carlo's figure then rests on what little holds the order together, and on the shape of the sample that was simulated, so it isn't given as a value. Whether and where the real crystal orders would also depend on quantum fluctuations and on the anisotropy, which is left out.", "The magnons are from linear spin-wave theory without anisotropy. The long waves' speed in the slowest direction couldn't be settled.", "The remaining notes are on the crystal's structure and ground state.", "The crystal's relaxation moved far from the starting structure.", "Learned potentials relaxed some other structures of this formula and put them higher, and DFT didn't calculate them, so one may still be lower.", "Without a U, the gap in r²SCAN of a compound with moments on an open d shell can be several times too narrow."]}, "run_times": {"this_property": ["r²SCAN single point, 4 runs (28 atoms, 16 k-points, spin-polarised): 79 to 84 s each on 4 vCPUs (Intel Xeon), summing to 5.4 min.", "r²SCAN single point, 9 runs (56 atoms, spin-polarised): from 22 s (8 k-points) to 50 s (12 k-points) on 16 vCPUs (Intel Xeon), summing to 5.0 min.", "UppASD, classical Heisenberg Monte Carlo temperature scan with the model's ground state and spin waves (4 spins and 10 couplings per cell, supercells of some thousands of spins): 18 s on 16 vCPUs (AMD EPYC).", "Together these used 1.8 vCPU-hours."]}}